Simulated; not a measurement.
{"title": "C dissolved in C49 TiSi₂, between its sites and at its vacancies", "series": ["C in silicides, at vacancies", "C in silicides, between the sites", "Light impurities in C49 TiSi₂, at Si vacancies", "Light impurities in C49 TiSi₂, at Ti vacancies", "Light impurities in C49 TiSi₂, between the sites"], "method": "Plane-wave PAW DFT in VASP 6.6.1, in a neutral periodic cell of the ideal crystal, of fixed size, with no spin–orbit coupling. The supercells have no spin, though PBEsol tested the guest's main structures for a moment. The learned potentials PET-OMat-S 1.0 and PET-MAD-S 1.6 proposed structures and shaped the optimiser's steps, and give none of the values. r²SCAN relaxed them with quicker settings: a coarse 2×2×2 k-mesh, a smearing of 0.2 eV, a cutoff of 400 eV, and softer PAW datasets, some with fewer semicore shells. Those also gave the guest's force constants, by central differences with the host held still. Its final energies are single points at 500 eV, with the recommended or harder datasets, on a 5×5×5 mesh in the coarse mesh's density (Harris's energy), extrapolated from a smearing of 0.1 eV to none. For those each structure was given any symmetry that it had within 0.1 Å, and stretched to those datasets' lattice, which was relaxed at 800 eV. r²SCAN+rVV10, PBEsol and RPBE gave single points at those structures on the coarse mesh, stretched to each one's own lattice (for r²SCAN+rVV10 only to first order, by the pressure), and take r²SCAN's correction for the mesh and its force constants. Each relaxed its own gases and elements.", "search": "Each potential relaxed the guest from starts all over the crystal and within 2.8 Å of each vacancy, and shook the lowest forms. Forms with a neighbour of another element in the vacancy, and the guest at that neighbour's site, were also sought. r²SCAN screened the unlike low ones by single points, and relaxed the likeliest. A lower form can be missed, and the guest meets no other defect or guest. Twenty random cases were searched again, harder and from another seed but with the same potentials. They gave no lower interstitial, and one trap that was 0.04 eV lower. ", "definitions": "A solution energy is that of putting one guest atom in the crystal, in the lowest form found, and is positive where that costs energy. It's static unless it has the zero-point energies, of the guest and the gas alone. At a vacancy the guest may take the empty site or lie beside it, and the removed atom joins its own pure element (diamond-cubic Si; hexagonal close-packed Ti), so those energies are lower in a crystal that is poor in that element, and the sites are not for one equilibrium. A binding energy is that gained when an interstitial guest meets a vacancy that is already there. A solubility is the guests per host atom in equilibrium with 1 bar of each named gas, for an ideal gas and guests that don't meet. Above about −2 it only says how far the guest's activity must fall for the solution to be dilute, and any compound that the guest forms with the host would cap it. Values at a temperature count the guest's own harmonic vibrations and its equivalent places, but not the host's vibrations, expansion, melting or changes of phase, which can be worth a decade or two. A relaxation volume is the defect's swelling of the crystal at a fixed shape: the rise in the cell's pressure times its volume, over the bulk modulus for an even scaling of the perfect crystal. A free crystal's can differ much where the crystal is anisotropic or its atoms shift under pressure, and a small one even in sign. The strain energy is roughly what the even swelling would release, and hasn't been taken off.", "known_errors": "We found no sound measurement for this sort of guest and host, so these values are unchecked. In tests, a still finer mesh moved solution and binding energies by up to 0.07 eV (6%) in eight cases, harder datasets at 600 eV by up to 0.04 eV (1%) in six, and a self-consistent density moved five solution energies by up to 0.03 eV (1%). Seventeen metals' vacancies were within 3% of a second program's. The fine mesh's own correction can be 0.6 eV (20 to 60%), so the other methods, which borrow it, aren't wholly independent. The cell's size wasn't tested. Relaxation volumes come from the coarse mesh, and were up to 12% off for five interstitials, and probably about 20% for copper's vacancy, though one doubtful test gave 50%.", "host": {"name": "C49 TiSi₂", "structure": "ZrSi₂ type (C49)", "space_group": "Cmcm (63)", "r²SCAN lattice constants, Å": [3.53, 13.537, 3.567], "r²SCAN bulk modulus, under a uniform stretch with no relaxation, GPa": 145, "supercell": "120 sites, about 13 Å or more from their images", "formation energy, eV per atom": {"r²SCAN": -0.54, "r²SCAN+rVV10": -0.57, "PBEsol": -0.67, "RPBE": -0.52}, "r²SCAN mean Bader charges, e": {"Ti": 1.23, "Si": -0.61}}, "forms": {"as an interstitial": {"solution energy, eV": {"from diamond": {"static": {"r²SCAN": 2.43, "r²SCAN+rVV10": 2.47, "PBEsol": 2.46, "RPBE": 2.29}}, "from CH₄, leaving H₂": {"static": {"r²SCAN": 3.78, "r²SCAN+rVV10": 3.69, "PBEsol": 3.75, "RPBE": 3.74}, "with zero-point energies": {"r²SCAN": 3.23, "r²SCAN+rVV10": 3.15, "PBEsol": 3.22, "RPBE": 3.21}}}, "agreement": "r²SCAN, r²SCAN+rVV10, PBEsol and RPBE put the static solution energy from diamond from 2.29 to 2.47 eV, a spread of 7% of r²SCAN's value.", "log₁₀ of the solubility in this form": {"under CH₄ and H₂": {"100 °C": {"r²SCAN": -41.1, "r²SCAN+rVV10": -39.9, "PBEsol": -40.9, "RPBE": -40.8}, "400 °C": {"r²SCAN": -20.7, "r²SCAN+rVV10": -20.1, "PBEsol": -20.6, "RPBE": -20.5}, "800 °C": {"r²SCAN": -11.0, "r²SCAN+rVV10": -10.6, "PBEsol": -10.9, "RPBE": -10.9}}}, "r²SCAN's lowest form": {"form": "The guest lies 1.79 Å from the nearest site, which is one of Ti.", "guest's nearest atoms' distances, Å": {"Si": [1.89, 1.89, 1.92], "Ti": [2.0, 2.0]}, "guest's Bader charge, e": -2.51, "guest's Bader volume, Å³": 12.8, "quanta of the guest's vibrations, meV": [61, 85, 94], "relaxation volume, Å³": 10.7, "strain energy of the fixed cell, eV": 0.03, "atoms around the guest (x y z from it, Å)": "Si -1.74 -0.73 0.00; Si 1.74 -0.73 0.00; Si 0.00 1.92 0.00; Ti 0.00 -0.10 -1.99; Ti 0.00 -0.10 1.99; Ti 0.00 -2.95 0.00; Si -1.79 1.90 -1.83; Si -1.79 1.90 1.83; Si 1.79 1.90 -1.83; Si 1.79 1.90 1.83; Si -1.75 -2.31 -1.81; Si -1.75 -2.31 1.81; Si 1.75 -2.31 -1.81; Si 1.75 -2.31 1.81"}, "other low forms": [{"static energy over that form, eV": {"r²SCAN": 0.15, "r²SCAN+rVV10": 0.15, "PBEsol": 0.11, "RPBE": 0.11}, "in r²SCAN": {"form": "The guest lies 1.77 Å from the nearest site, which is one of Ti.", "guest's nearest atoms' distances, Å": {"Si": [1.88, 1.89, 1.89], "Ti": [2.0, 2.0]}, "guest's Bader charge, e": -2.54, "guest's Bader volume, Å³": 12.7, "quanta of the guest's vibrations, meV": [81, 83, 94], "relaxation volume, Å³": 10.2, "strain energy of the fixed cell, eV": 0.03, "atoms around the guest (x y z from it, Å)": "Si 0.00 -1.88 0.00; Si 0.00 0.88 1.67; Si 0.00 0.88 -1.67; Ti 1.99 0.13 0.00; Ti -1.99 0.13 0.00; Si 0.00 2.76 0.00; Si -1.82 -1.84 -1.80; Si -1.82 -1.84 1.80; Si 1.82 -1.84 -1.80; Si 1.82 -1.84 1.80"}}]}, "at the Si vacancy": {"site": "Si has 2 kinds of site, and its lowest vacancy found is on the Wyckoff site 4c with or without the guest.", "lone vacancy's formation energy, eV": {"r²SCAN": 0.69, "r²SCAN+rVV10": 0.8, "PBEsol": 1.13, "RPBE": 0.7}, "solution energy, with the making of the vacancy, eV": {"from diamond": {"static": {"r²SCAN": 1.99, "r²SCAN+rVV10": 2.02, "PBEsol": 2.24, "RPBE": 1.98}}, "from CH₄, leaving H₂": {"static": {"r²SCAN": 3.33, "r²SCAN+rVV10": 3.24, "PBEsol": 3.53, "RPBE": 3.43}, "with zero-point energies": {"r²SCAN": 2.73, "r²SCAN+rVV10": 2.65, "PBEsol": 2.95, "RPBE": 2.85}}}, "binding energy, eV": {"static": {"r²SCAN": 1.14, "r²SCAN+rVV10": 1.25, "PBEsol": 1.35, "RPBE": 1.0}, "with zero-point energies": {"r²SCAN": 1.19, "r²SCAN+rVV10": 1.3, "PBEsol": 1.4, "RPBE": 1.05}}, "agreement": "r²SCAN, r²SCAN+rVV10, PBEsol and RPBE put the static binding energy from 1.00 to 1.35 eV, a spread of 31% of r²SCAN's value.", "log₁₀ of the vacancies per host atom that would trap half of the guests": {"100 °C": {"r²SCAN": -16.8, "r²SCAN+rVV10": -18.3, "PBEsol": -19.7, "RPBE": -15.0}, "400 °C": {"r²SCAN": -9.8, "r²SCAN+rVV10": -10.6, "PBEsol": -11.4, "RPBE": -8.8}, "800 °C": {"r²SCAN": -6.5, "r²SCAN+rVV10": -7.0, "PBEsol": -7.5, "RPBE": -5.9}}, "in r²SCAN": {"form": "The guest is on a site of Si, 0.45 Å from its centre.", "guest's nearest atoms' distances, Å": {"Si": [1.98, 1.98], "Ti": [2.48, 2.48]}, "guest's Bader charge, e": -2.08, "guest's Bader volume, Å³": 15.3, "quanta of the guest's vibrations, meV": [33, 46, 60], "relaxation volume, Å³": -8.7, "strain energy of the fixed cell, eV": 0.02, "atoms around the guest (x y z from it, Å)": "Si 0.00 1.04 -1.69; Si 0.00 1.04 1.69; Ti -1.77 1.73 0.00; Ti 1.77 1.73 0.00; Ti 1.72 -1.05 1.70; Ti 1.72 -1.05 -1.70; Ti -1.72 -1.05 1.70; Ti -1.72 -1.05 -1.70"}}, "at the Ti vacancy": {"lone vacancy's formation energy, eV": {"r²SCAN": 2.93, "r²SCAN+rVV10": 2.99, "PBEsol": 2.92, "RPBE": 2.6}, "solution energy, with the making of the vacancy, eV": {"from diamond": {"static": {"r²SCAN": 4.74, "r²SCAN+rVV10": 4.84, "PBEsol": 4.8, "RPBE": 4.36}}, "from CH₄, leaving H₂": {"static": {"r²SCAN": 6.08, "r²SCAN+rVV10": 6.06, "PBEsol": 6.09, "RPBE": 5.81}, "with zero-point energies": {"r²SCAN": 5.54, "r²SCAN+rVV10": 5.53, "PBEsol": 5.57, "RPBE": 5.29}}}, "binding energy, eV": {"static": {"r²SCAN": 0.62, "r²SCAN+rVV10": 0.62, "PBEsol": 0.58, "RPBE": 0.53}, "with zero-point energies": {"r²SCAN": 0.61, "r²SCAN+rVV10": 0.61, "PBEsol": 0.58, "RPBE": 0.52}}, "agreement": "r²SCAN, r²SCAN+rVV10, PBEsol and RPBE put the static binding energy from 0.53 to 0.62 eV, a spread of 15% of r²SCAN's value.", "log₁₀ of the vacancies per host atom that would trap half of the guests": {"100 °C": {"r²SCAN": -8.7, "r²SCAN+rVV10": -8.7, "PBEsol": -8.2, "RPBE": -7.5}, "400 °C": {"r²SCAN": -5.0, "r²SCAN+rVV10": -5.0, "PBEsol": -4.7, "RPBE": -4.3}, "800 °C": {"r²SCAN": -3.2, "r²SCAN+rVV10": -3.2, "PBEsol": -3.0, "RPBE": -2.8}}, "in r²SCAN": {"form": "The guest lies 1.78 Å from the nearest site, which is one of Ti. Site with no atom of its own within 0.7 Å: Ti (2.8 Å from the guest).", "guest's nearest atoms' distances, Å": {"Si": [1.88, 1.88, 1.93], "Ti": [2.0, 2.0]}, "guest's Bader charge, e": -2.48, "guest's Bader volume, Å³": 13.3, "quanta of the guest's vibrations, meV": [73, 89, 94], "relaxation volume, Å³": 4.5, "strain energy of the fixed cell, eV": 0.01, "atoms around the guest (x y z from it, Å)": "Si -1.73 -0.75 0.00; Si 1.73 -0.75 0.00; Si 0.00 1.93 0.00; Ti 0.00 -0.04 -2.00; Ti 0.00 -0.04 2.00; Si -1.79 1.97 -1.83; Si -1.79 1.97 1.83; Si 1.79 1.97 -1.83; Si 1.79 1.97 1.83; Si -1.66 -2.36 -1.77; Si -1.66 -2.36 1.77; Si 1.66 -2.36 -1.77; Si 1.66 -2.36 1.77"}}}, "run_times": ["a perfect crystal, relaxed in r²SCAN in VASP, 5 runs (2 to 6 atoms): 68 to 1,802 s each on 32 vCPUs (AMD EPYC, Intel Xeon).", "a perfect crystal, relaxed in PBEsol in VASP, 4 runs (2 to 6 atoms): 35 to 1,110 s each on 32 vCPUs (AMD EPYC).", "a perfect crystal, relaxed in RPBE in VASP, 4 runs (2 to 6 atoms): 33 to 1,062 s each on 32 vCPUs (AMD EPYC, Intel Xeon).", "a perfect crystal, relaxed in r²SCAN+rVV10 in VASP, 4 runs (2 to 6 atoms): 68 to 1,292 s each on 32 vCPUs (AMD EPYC, Intel Xeon).", "a reference gas, relaxed in r²SCAN in VASP, with its vibrations, 2 runs (2 to 5 atoms): 197 to 443 s each on 16 vCPUs (AMD EPYC).", "a reference gas, relaxed in PBEsol in VASP, with its vibrations, 2 runs (2 to 5 atoms): 195 to 223 s each on 16 vCPUs (AMD EPYC).", "a reference gas, relaxed in RPBE in VASP, with its vibrations, 2 runs (2 to 5 atoms): 90 to 269 s each on 16 vCPUs (AMD EPYC, Intel Xeon).", "a reference gas, relaxed in r²SCAN+rVV10 in VASP, with its vibrations, 2 runs (2 to 5 atoms): 550 to 2,214 s each on 16 vCPUs (AMD EPYC).", "single points in r²SCAN and r²SCAN+rVV10 in VASP, with Bader charges by critic2, and r²SCAN's levels on the fine mesh, 13 runs (119 to 121 atoms): 3,893 to 10,058 s each on 32 vCPUs (AMD EPYC, Intel Xeon).", "a PBEsol single point in VASP, on the coarse mesh, 13 runs (119 to 121 atoms): 528 to 863 s each on 16 vCPUs (AMD EPYC, Intel Xeon).", "a RPBE single point in VASP, on the coarse mesh, 13 runs (119 to 121 atoms): 640 to 1,228 s each on 16 vCPUs (AMD EPYC, Intel Xeon).", "a search for forms and paths with the learned potential PET-OMat-S 1.0, which only proposes structures (121 atoms): 793 s on 8 vCPUs (Intel Xeon).", "a search for forms and paths with the learned potential PET-MAD-S 1.6, which only proposes structures (121 atoms): 1,758 s on 8 vCPUs (AMD EPYC).", "the choice of the next runs, with any further paths from the learned potential PET-OMat-S 1.0, 9 runs: 2 to 156 s each on 4 vCPUs (AMD EPYC, Intel Xeon).", "a r²SCAN single point in VASP, to screen a proposed structure, 50 runs (119 to 121 atoms): 544 to 1,457 s each on 16 vCPUs (AMD EPYC, Intel Xeon).", "a r²SCAN relaxation in VASP, with the guest's force constants, 6 runs (120 to 121 atoms): 1,437 to 2,660 s each on 32 vCPUs (AMD EPYC, Intel Xeon).", "a r²SCAN search for a saddle in VASP, with the guest's force constants and a descent to its ends, 12 runs (121 atoms): 2,444 to 10,797 s each on 32 vCPUs (AMD EPYC, Intel Xeon).", "PBEsol single points in VASP, with and without spin, 4 runs (120 to 121 atoms): 2,028 to 2,247 s each on 16 vCPUs (AMD EPYC, Intel Xeon).", "a search for single sites' forms with the learned potential PET-MAD-S 1.6, which only proposes structures, 2 runs (119 atoms): 525 to 551 s each on 4 vCPUs (AMD EPYC).", "a search for single sites' forms with the learned potential PET-OMat-S 1.0, which only proposes structures, 2 runs (119 atoms): 313 to 382 s each on 4 vCPUs (AMD EPYC).", "a r²SCAN relaxation in VASP, 2 runs (119 atoms): 767 to 2,334 s each on 32 vCPUs (AMD EPYC, Intel Xeon).", "a search for the guest's forms at a vacancy with the learned potential PET-OMat-S 1.0, which only proposes structures, 4 runs (120 atoms): 106 to 333 s each on 8 vCPUs (AMD EPYC, Intel Xeon).", "a search for the guest's forms at a vacancy with the learned potential PET-MAD-S 1.6, which only proposes structures, 2 runs (120 atoms): 202 to 251 s each on 8 vCPUs (Intel Xeon)."]}